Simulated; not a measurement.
{"formula": "Eu2BiH", "space_group": "P4/nmm", "property": "magnetic ground state among collinear orders", "method": {"name": "r²SCAN+rVV10", "program": "dft", "known_error": "On compounds whose moments are Eu's in our tests, it told rightly whether a magnet has a net moment or is an antiferromagnet in 40 of 65, gave a net moment to 25 of the 51 antiferromagnets, and gave moments to all 6 that have no magnetic order. Its competing phases and elements may have used any of our builds. Put on one zero, their energies agreed within 0.13 meV per atom in nine of ten, but about one magnetic run in fifty ended in another state."}, "notes": ["The moments are spins alone, and a site's is that within a sphere whose radius is about 0.4 of its atom's shortest bond.", "A label such as Eu1 counts that element's sites, in the structure's order.", "The values with spin–orbit coupling rest on a further run, with no atom moved and the spins started along c. All the others leave it out.", "The polarisation is averaged over about 0.1 eV.", "r²SCAN can make the volume of a compound of divalent Eu 5% too small."], "caution": "Some of these results are doubtful; see the notes after them.", "values": {"magnetic_order": "ferromagnetic", "kind_of_order_is_decided_in_this_method": true, "net_moment_μB_per_formula_unit": 14.0, "magnetisation_T": 1.6, "site_moments_μB": {"Eu1": 6.7, "Eu2": 6.64, "Bi": -0.12}, "spin_polarisation_at_fermi_level_percent": 100, "whole_band_gap_of_the_insulating_spin_eV": 1.17, "with_spin_orbit": {"sizes_of_spin_moments_μB": {"Eu": 6.64}, "net_spin_moment_μB_per_formula_unit": 13.98}, "without_it_on_the_same_k_points": {"sizes_of_spin_moments_μB": {"Eu": 6.67}, "net_spin_moment_μB_per_formula_unit": 14.0}, "list_of_orders": [{"order": "parallel spins", "energy_meV_per_magnetic_atom": 0}, {"order": "spins opposed in none of the Eu1–Eu1 pairs at 3.35 Å, none of the Eu1–Eu2 pairs at 3.95 Å, all of the Eu2–Eu2 pairs at 4.33 Å and all of the Eu1–Eu2 pairs at 6.35 Å", "energy_meV_per_magnetic_atom": 5.9}, {"order": "spins opposed in none of the Eu1–Eu1 pairs at 3.35 Å, all of the Eu1–Eu2 pairs at 3.95 Å, none of the Eu2–Eu2 pairs at 4.33 Å and all of the Eu1–Eu2 pairs at 6.35 Å", "energy_meV_per_magnetic_atom": 18.4}, {"order": "spins opposed in all of the Eu1–Eu1 pairs at 3.35 Å, half of the Eu1–Eu2 pairs at 3.95 Å, none of the Eu2–Eu2 pairs at 4.33 Å and half of the Eu1–Eu2 pairs at 6.35 Å", "energy_meV_per_magnetic_atom": 40}]}, "structure": {"origin_choice": 2, "cell": {"a": 4.742, "c": 9.047}, "sites": [["Eu", "2a", 0.75, 0.25, 0], ["Eu", "2c", 0.25, 0.25, 0.3489], ["Bi", "2c", 0.25, 0.25, 0.7197], ["H", "2c", 0.25, 0.25, 0.0835]], "relaxed_in": "r²SCAN+rVV10", "starting_structure": "a guess, made by putting other elements into another crystal's structure, and relaxing or resizing it with learned potentials"}, "ground_state": {"method": "r²SCAN+rVV10", "program": "dft", "energy_above_hull_meV_per_atom": 0}, "notes_on_the_results": {"notes": ["By their coarse meshes of k-points, the list's energies can be several meV off.", "This is the lowest state found from 12 collinear starts. The list's distances and energies, per Eu, are from rougher runs with fewer k-points, on the structure relaxed from parallel spins. With the full k-points, and relaxed only where that promised a gain, the best other state lies 6.0 meV per Eu higher. The list leaves out further states, from +23 up.", "It is a half-metal, with its gap in the minority spin. r²SCAN puts europium's filled 4f states too high, which often closes a gap, and then makes its magnetic order and spin polarisation unreliable. In that functional the crystal's electrons nearly fill whole bands, so the real one may well be a semiconductor.", "Spin–orbit coupling takes the ground state's density of states at the Fermi level from 0.35 to 0.91 per eV per atom. So large a change may come from a sharp peak, and is then unreliable.", "r²SCAN+rVV10 can choose the wrong magnetic order in a metal."]}}